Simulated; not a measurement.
{"series": "Defects on a site of C in diamond, at the charge +1", "what_changes": "the guest", "about": "These values are gathered from the members' own records, and the series may have further members that aren't given here. A pair of members is compared in the methods that have both. The methods disagree on it if two put it in opposite orders, each by more than any stated margin, and it's otherwise too close to tell if one is within that margin. Signs are counted likewise. A percentage is null where the mean size is within the margin. Agreement between methods doesn't show that they're right.", "quantities": [{"quantity": "the relaxation volume with the Fermi level tied to the conduction band's edge, in Å³", "methods_and_checks": ["Plane-wave PAW DFT, from supercells' stresses, with each method on its own lattice. Against measurements, and as a share of their mean size, HSE06 missed the volumes of 12 dopants in Si, Ge, GaAs and diamond by 20% on average, the pressure shifts of 16 levels in Si, Ge, GaAs and InP by 19%, and the traceless dipoles of 6 defects in Si and diamond by 26%, with every clear sign right. Most of those levels' shifts are largely the band's own. No other host was checked, and so no oxide or nitride."], "members": [{"member": "Ag on a site of C", "HSE06": 14.0, "DD-r²SCAN": 14.2, "r²SCAN": 14.5}, {"member": "Al on a site of C", "HSE06": 10.9, "DD-r²SCAN": 11.0, "r²SCAN": 11.1}, {"member": "As on a site of C", "HSE06": 11.7, "DD-r²SCAN": 11.8, "r²SCAN": 12.0}, {"member": "Au on a site of C", "HSE06": 15.6, "DD-r²SCAN": 15.8, "r²SCAN": 16.1}, {"member": "Cd on a site of C", "HSE06": 15.5, "DD-r²SCAN": 15.7, "r²SCAN": 15.9}, {"member": "Cl on a site of C", "HSE06": 11.8, "DD-r²SCAN": 12.1, "r²SCAN": 12.3}, {"member": "Co on a site of C", "HSE06": 8.0, "DD-r²SCAN": 8.1, "r²SCAN": 8.3}, {"member": "F on a site of C", "HSE06": 7.0, "DD-r²SCAN": 7.1, "r²SCAN": 7.2}, {"member": "Fe on a site of C", "HSE06": 8.8, "DD-r²SCAN": 8.9, "r²SCAN": 9.0}, {"member": "Ga on a site of C", "HSE06": 11.6, "DD-r²SCAN": 11.6, "r²SCAN": 11.7}, {"member": "Hf on a site of C", "HSE06": 16.4, "DD-r²SCAN": 16.5, "r²SCAN": 16.8}, {"member": "Hg on a site of C", "HSE06": 17.0, "DD-r²SCAN": 17.3, "r²SCAN": 17.6}, {"member": "In on a site of C", "HSE06": 16.5, "DD-r²SCAN": 16.7, "r²SCAN": 17.0}, {"member": "Ir on a site of C", "HSE06": 14.0, "DD-r²SCAN": 14.1, "r²SCAN": 14.4}, {"member": "Li on a site of C", "HSE06": 6.3, "DD-r²SCAN": 6.6, "r²SCAN": 6.5}, {"member": "Mn on a site of C", "HSE06": 9.7, "DD-r²SCAN": 9.8, "r²SCAN": 9.9}, {"member": "Mo on a site of C", "HSE06": 14.8, "DD-r²SCAN": 15.0, "r²SCAN": 15.2}, {"member": "N on a site of C", "HSE06": 0.5, "DD-r²SCAN": 0.6, "r²SCAN": 0.7}, {"member": "Na on a site of C", "HSE06": 11.3, "DD-r²SCAN": 11.3, "r²SCAN": 11.4}, {"member": "Nb on a site of C", "HSE06": 15.2, "DD-r²SCAN": 15.5, "r²SCAN": 15.7}, {"member": "Ni on a site of C", "HSE06": 8.4, "DD-r²SCAN": 8.5, "r²SCAN": 8.7}, {"member": "O on a site of C", "HSE06": 3.5, "DD-r²SCAN": 3.5, "r²SCAN": 3.7}, {"member": "Os on a site of C", "HSE06": 14.5, "DD-r²SCAN": 14.7, "r²SCAN": 15.0}, {"member": "Pd on a site of C", "HSE06": 12.8, "DD-r²SCAN": 13.0, "r²SCAN": 13.3}, {"member": "Pt on a site of C", "HSE06": 14.5, "DD-r²SCAN": 14.7, "r²SCAN": 15.0}, {"member": "Re on a site of C", "HSE06": 15.2, "DD-r²SCAN": 15.4, "r²SCAN": 15.6}, {"member": "Rh on a site of C", "HSE06": 12.3, "DD-r²SCAN": 12.4, "r²SCAN": 12.7}, {"member": "Ru on a site of C", "HSE06": 13.0, "DD-r²SCAN": 13.2, "r²SCAN": 13.4}, {"member": "S on a site of C", "HSE06": 8.8, "DD-r²SCAN": 8.9, "r²SCAN": 9.1}, {"member": "Sb on a site of C", "HSE06": 17.5, "DD-r²SCAN": 17.7, "r²SCAN": 18.1}, {"member": "Sc on a site of C", "HSE06": 13.5, "DD-r²SCAN": 13.8, "r²SCAN": 13.7}, {"member": "Se on a site of C", "HSE06": 12.8, "DD-r²SCAN": 12.9, "r²SCAN": 13.2}, {"member": "Tc on a site of C", "HSE06": 13.9, "DD-r²SCAN": 14.1, "r²SCAN": 14.4}, {"member": "Ti on a site of C", "HSE06": 12.0, "DD-r²SCAN": 12.1, "r²SCAN": 12.3}, {"member": "W on a site of C", "HSE06": 15.7, "DD-r²SCAN": 15.9, "r²SCAN": 16.1}, {"member": "Y on a site of C", "HSE06": 17.5, "DD-r²SCAN": 17.8, "r²SCAN": 18.0}, {"member": "Zr on a site of C", "HSE06": 16.4, "DD-r²SCAN": 16.7, "r²SCAN": 17.0}, {"member": "a vacancy of C", "HSE06": 1.5, "DD-r²SCAN": 1.6, "r²SCAN": 1.6}, {"member": "vanadium on a site of C", "HSE06": 10.3, "DD-r²SCAN": 10.4, "r²SCAN": 10.7}], "agreement": {"margin": 0.7, "all methods": {"on_each_member's_sign": {"agree": 38, "disagree": 0, "too_close_to_tell": 1}, "on_each_pair's_order": {"agree": 662, "disagree": 0, "too_close_to_tell": 79}}, "DD-r²SCAN against HSE06": {"on_each_member's_sign": {"agree": 38, "disagree": 0, "too_close_to_tell": 1}, "on_each_pair's_order": {"agree": 665, "disagree": 0, "too_close_to_tell": 76}, "mean_difference": 0.162, "mean_absolute_difference_as_percent_of_the_mean_size": 1.3, "mean_absolute_difference_in_changes_between_members_as_percent_of_their_mean_size": 2.1}, "r²SCAN against HSE06": {"on_each_member's_sign": {"agree": 38, "disagree": 0, "too_close_to_tell": 1}, "on_each_pair's_order": {"agree": 662, "disagree": 0, "too_close_to_tell": 79}, "mean_difference": 0.364, "mean_absolute_difference_as_percent_of_the_mean_size": 3.0, "mean_absolute_difference_in_changes_between_members_as_percent_of_their_mean_size": 3.6}}}]}